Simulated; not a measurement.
{"material": "Pnma La₂TiO₅(001) on F-43m InSb(110)", "family": "junctions of semiconductors and insulators", "design": {"substrate": "InSb", "film": "La2TiO5", "fit": 1}, "method": "One abrupt interface between two stoichiometric slabs in vacuum, at 0 K, with the film strained to the substrate. Indices are on the axes of each space group's standard setting. Each crystal was relaxed beforehand in r²SCAN+rVV10 in VASP. The learned potential PET-MAD ranked its faces and endings, and with D3 chose the arrangement, and but for magnetic metals and some other magnets set the film's thinning and inner displacements and each slab's far face, which DFT holds as they are. r²SCAN+rVV10 in our DFT code (PAW, 480 eV, dipole correction) relaxed up to 6 Å on each side of the interface, and the same atoms of each slab alone, for up to three pairs of endings. The values are those of the pair with the highest work of separation less the cost of its two cuts, which is the potential's less what the bare slabs gain in DFT. Band edges are those of the unstrained bulk crystals in HSE06, plus any spin–orbit shift from r²SCAN in VASP, lined up by the atoms' potentials in each slab's middle, and followed to the interface along any field there.", "check_against_measurements": {"summary": "The valence offsets were compared with published measurements on 103 pairs, whatever face was measured, and the conduction offsets on 40, many of them derived from measured gaps. They were 0.91 and 0.93 eV off (root mean square). Half of the valence offsets were within 0.38 eV, but 19 missed by over 1 eV, and the worst by 3.9 eV. Sorted afterwards, those with a face that is said to be made neutral by a partly filled plane, or with a warning of a field, did no better than predicting no change, and those with a gap of over 6 eV were about 1.2 eV off. The work and the dipole are unchecked. About a fifth of the library was added after this comparison: most of its magnets, ordered alloys and semimetals, every crystal of over 24 atoms, and those with Pr, Nd or a noble gas.", "properties": {"valence offset": {"bar": "missed, with a mean error in a change of 0.92 eV, against a bar of 0.35 and 1.76 for predicting no change", "least_change_taken_as_resolved": "0.95 eV"}, "conduction offset": {"bar": "missed, with a mean error in a change of 0.70 eV, against a bar of 0.35 and 1.42 for predicting no change", "least_change_taken_as_resolved": "0.95 eV"}}}, "known_limit": "Our DFT code often warns that a k-mesh, which is shifted off Γ, lacks the crystal's symmetry. For 107 bulk crystals with that warning, the HSE06 gaps were within 0.1 eV of VASP's. Its effect on the slabs is untested.", "warnings": ["Only those faces of La₂TiO₅ that have small cells were tried, so it may have one of lower energy.", "Nothing tests how far the two crystals would react in time, or whether this interface could be grown. Other faces, endings or oxygen contents can give very different values."], "caution": "Some of these results are doubtful; see the notes after them.", "substrate": {"formula": "InSb", "space_group": "F-43m", "lattice_lengths_A": [6.528, 6.528, 6.528], "face": "(110)", "cells_in_the_ending": 1, "outer_planes_before_relaxing": "InSb, InSb at 2.3 Å", "on_the_relaxed_bare_face": "each element's outermost atom lies at a depth of 0.0 Å for Sb and 0.8 Å for In", "hse06_gap_eV": 0.09, "r2scan_rvv10_gap_without_spin_orbit_coupling_eV": 0.09, "spin_orbit_coupling_included": true, "bare_ionisation_energy_eV": 4.59, "bare_electron_affinity_eV": 4.5}, "film": {"formula": "La2TiO5", "space_group": "Pnma", "lattice_lengths_A": [10.996, 3.919, 11.378], "face": "(001)", "cells_in_the_ending": 1, "outer_planes_before_relaxing": "O, La at 0.3 Å, TiO₂ at 1.0 Å, O at 1.5 Å", "on_the_relaxed_bare_face": "each element's outermost atom lies at a depth of 0.0 Å for O, 0.3 Å for La and 0.8 Å for Ti", "note": "The lattice lengths are the unstrained crystal's, and the bare levels the strained film's.", "hse06_gap_eV": 5.09, "r2scan_rvv10_gap_without_spin_orbit_coupling_eV": 3.82, "spin_orbit_coupling_included": true, "bare_ionisation_energy_eV": 6.25, "bare_electron_affinity_eV": 1.16}, "fit": "2 cells of La₂TiO₅(001) on 3 of InSb(110), with [010] along [1-1-2], in 90.4 Å² and 188 atoms; the film is strained by +2.8% and +2.0% in the plane and −2.5% along its normal", "values": {"valence_offset_eV": -3.07, "conduction_offset_eV": 1.93, "work_of_separation_J_per_m2": 0.7, "shortest_distance_across_A": 2.03, "interface_dipole_eV": -1.41, "alignment": "straddling (type I), with the lower conduction edge in InSb and the higher valence edge in InSb"}, "standard_errors": {}, "definitions": {"valence_offset_eV": "The film's valence edge less the substrate's.", "conduction_offset_eV": "The film's conduction edge less the substrate's.", "work_of_separation_J_per_m2": "The energy to part the interface into two relaxed slabs, with the film still strained.", "shortest_distance_across_A": "The shortest distance between an atom of the substrate and one of the film.", "interface_dipole_eV": "How far joining raises the film's levels against the substrate's, from where a common vacuum level puts them."}, "search": ["the learned potential PET-MAD, with D3's dispersion, relaxed 96 placings of 3 pairs of endings, and has a work of separation of 0.70 J/m² for this one", "InSb ends, before relaxing and in one cell of its face, in InSb, InSb at 2.3 Å", "La₂TiO₅ ends, before relaxing and in one cell of its face, in O, La at 0.3 Å, TiO₂ at 1.0 Å, O at 1.5 Å"], "other_endings": ["in the same DFT with La₂TiO₅ ending in La, O at 0.3 Å, TiO₂ at 2.0 Å, O at 2.6 Å, which ranks 0.38 J/m² behind: valence offset −1.52 eV, conduction offset +3.49 eV, dipole −1.69 eV and work of separation 0.26 J/m², with a bare ionisation energy of 4.42 eV for La₂TiO₅ and O–In nearest across (its joined cell's furthest atom, of In, moved 0.85 Å)", "in the same DFT with La₂TiO₅ ending in O, La at 0.5 Å, O at 0.8 Å, TiO at 2.6 Å (the cut goes through a plane of TiO₂, and leaves it partly filled, with O), which ranks 0.42 J/m² behind: valence offset −2.47 eV, conduction offset +2.53 eV, dipole −1.62 eV and work of separation 0.36 J/m², with a bare ionisation energy of 5.44 eV for La₂TiO₅ and O–In nearest across (its joined cell's furthest atom, of O, moved 1.99 Å; less sure, for a rearranged joined cell and a rearranged bare slab)"], "bonding": "shortest distance across 2.03 Å (O–Sb, the film's atom first); contacts within 1.17 times their covalent radii and 0.7 Å of both atoms' shortest: O–Sb 1.1 per nm² at 2.03 Å, O–In 2.2 per nm² at 2.14–2.25 Å, Ti–In 1.1 per nm² at 2.81 Å, Ti–Sb 1.1 per nm² at 2.98 Å, La–Sb 1.1 per nm² at 3.45 Å", "structure": {"cell_A": [[4.616, 6.528, 0.0], [-9.231, 6.528, 0.0], [0.0, 0.0, 57.6]], "symbols": "In Sb In Sb In Sb In Sb In Sb In Sb In Sb In Sb In Sb In Sb In Sb In Sb In Sb In Sb In Sb In Sb In Sb In Sb In Sb In Sb In Sb In Sb In Sb In Sb In Sb In Sb In Sb In Sb In Sb In Sb O La O O Ti O La O O La O Ti O O La O O La O O Ti O La O O La O Ti O O La O O La O O Ti O La O O La O Ti O O La O O La O O Ti O La O O La O Ti O O La O O La O O Ti O La O O La O Ti O O La O O La O O Ti O La O O La O Ti O O La O O La O O Ti O La O O La O Ti O O La O O La O O Ti O La O O La O Ti O O La O", "substrate_atoms": 60, "positions_from_the_learned_potential_A": [[-2.31, 10.26, 7.65], [-4.62, 11.63, 6.83], [-4.61, 6.47, 9.33], [-2.3, 8.11, 9.42], [-2.31, 9.79, 11.7], [-4.62, 11.42, 11.7], [-4.62, 6.53, 14.01], [-2.31, 8.16, 14.01], [-2.31, 9.79, 16.31], [-4.62, 11.42, 16.31], [-4.62, 6.53, 18.62], [-2.31, 8.16, 18.62], [-2.31, 9.79, 20.93], [-4.62, 11.42, 20.93], [-4.62, 6.53, 23.24], [-2.31, 8.16, 23.24], [-2.29, 9.82, 25.52], [-4.62, 11.43, 25.61], [-4.45, 6.6, 27.88], [-2.28, 8.44, 27.97], [2.3, 3.73, 7.65], [0.0, 5.1, 6.83], [-4.61, 13.0, 9.33], [-6.92, 8.11, 9.42], [2.31, 3.26, 11.7], [-0.0, 4.9, 11.7], [0.0, 0.0, 14.01], [-6.92, 8.16, 14.01], [-6.92, 9.79, 16.31], [-0.0, 4.9, 16.31], [0.0, 0.0, 18.62], [-6.92, 8.16, 18.62], [2.31, 3.26, 20.93], [-0.0, 4.9, 20.93], [0.0, 0.0, 23.24], [-6.92, 8.16, 23.24], [-6.85, 9.67, 25.61], [0.02, 4.77, 25.46], [-8.99, 6.67, 27.84], [-6.77, 8.33, 28.08], [-2.31, 3.73, 7.65], [-4.62, 5.1, 6.83], [0.01, 6.47, 9.33], [2.31, 8.11, 9.42], [-2.31, 3.26, 11.7], [-4.62, 4.9, 11.7], [0.0, 6.53, 14.01], [-2.31, 1.63, 14.01], [-2.31, 3.26, 16.31], [-4.62, 4.9, 16.31], [0.0, 6.53, 18.62], [2.31, 8.16, 18.62], [-2.31, 3.26, 20.93], [-4.62, 4.9, 20.93], [0.0, 6.53, 23.24], [-2.31, 1.63, 23.24], [-2.41, 3.37, 25.43], [-4.66, 5.0, 25.57], [-0.33, 6.49, 27.6], [2.21, 8.02, 27.57], [-5.68, 6.7, 50.77], [-7.87, 5.86, 50.49], [-7.95, 8.28, 50.04], [-1.62, 3.94, 50.3], [-3.0, 2.23, 49.88], [-4.24, 3.23, 49.14], [-4.41, 5.81, 49.0], [-6.62, 4.95, 48.72], [-2.04, 1.66, 48.49], [0.34, 2.42, 48.19], [-8.89, 6.48, 47.65], [-7.54, 5.4, 47.14], [-5.91, 6.91, 47.1], [-3.45, 5.13, 46.84], [-3.46, 2.69, 46.46], [-1.04, 3.43, 46.16], [-7.13, 5.3, 45.35], [-4.74, 6.05, 45.03], [-4.75, 3.6, 44.62], [-2.29, 1.87, 44.35], [-0.76, 3.21, 44.32], [0.61, 2.2, 43.78], [-8.42, 6.2, 43.39], [-6.18, 7.08, 43.23], [-1.57, 3.81, 42.72], [-3.8, 2.93, 42.56], [-4.01, 5.46, 42.16], [-5.4, 6.45, 41.63], [-6.9, 5.15, 41.59], [-0.13, 0.34, 41.33], [-0.13, 2.78, 40.92], [-2.52, 2.04, 40.61], [-5.65, 6.7, 39.8], [-8.06, 5.95, 39.48], [1.18, 1.87, 39.07], [-1.26, 3.62, 38.81], [-2.87, 2.16, 38.77], [-4.18, 3.25, 38.22], [-4.37, 5.79, 37.85], [-6.6, 4.92, 37.68], [-1.98, 1.66, 37.18], [0.24, 2.53, 37.01], [-8.79, 6.52, 36.63], [-7.47, 5.45, 36.09], [-5.87, 6.88, 36.06], [-3.42, 5.13, 35.79], [-3.44, 2.68, 35.38], [-1.03, 3.43, 35.06], [-7.14, 5.32, 34.25], [-4.73, 6.03, 33.95], [-4.73, 3.61, 33.58], [-2.34, 1.94, 33.26], [-0.83, 3.14, 33.23], [0.55, 2.15, 32.69], [-8.42, 6.2, 32.15], [-6.26, 7.09, 32.0], [-1.56, 3.86, 31.63], [-3.86, 2.97, 31.47], [-3.99, 5.45, 31.37], [-5.39, 6.23, 30.58], [-6.63, 4.92, 30.39], [-0.21, 0.19, 30.03], [-0.13, 2.98, 29.9], [-2.48, 2.2, 29.47], [-3.37, 9.96, 50.77], [-5.56, 9.12, 50.49], [-5.64, 11.54, 50.04], [0.69, 7.2, 50.3], [-0.7, 5.49, 49.88], [-1.93, 6.49, 49.14], [-2.1, 9.08, 49.0], [-4.32, 8.21, 48.72], [0.27, 4.93, 48.49], [2.65, 5.69, 48.19], [-6.58, 9.74, 47.65], [-5.23, 8.66, 47.14], [-3.6, 10.17, 47.1], [-1.14, 8.4, 46.84], [-1.15, 5.96, 46.46], [1.27, 6.69, 46.16], [-4.83, 8.57, 45.35], [-2.43, 9.31, 45.03], [-2.44, 6.87, 44.62], [0.01, 5.14, 44.35], [1.55, 6.48, 44.32], [2.91, 5.47, 43.78], [-6.11, 9.46, 43.39], [-3.87, 10.35, 43.23], [0.73, 7.08, 42.72], [-1.5, 6.2, 42.56], [-1.7, 8.73, 42.16], [-3.09, 9.71, 41.63], [-4.6, 8.41, 41.59], [2.17, 3.6, 41.33], [2.18, 6.04, 40.92], [-0.21, 5.31, 40.61], [-3.34, 9.97, 39.8], [-5.75, 9.21, 39.48], [3.49, 5.13, 39.07], [1.05, 6.89, 38.81], [-0.56, 5.43, 38.77], [-1.87, 6.51, 38.22], [-2.06, 9.06, 37.85], [-4.29, 8.18, 37.68], [0.33, 4.92, 37.18], [2.55, 5.79, 37.01], [-6.48, 9.78, 36.63], [-5.16, 8.71, 36.09], [-3.56, 10.14, 36.06], [-1.12, 8.4, 35.79], [-1.13, 5.95, 35.38], [1.27, 6.7, 35.06], [-4.82, 8.56, 34.26], [-2.41, 9.31, 33.96], [-2.42, 6.84, 33.56], [0.04, 5.16, 33.29], [1.47, 6.41, 33.25], [2.95, 5.58, 32.67], [-6.08, 9.42, 32.29], [-3.9, 10.4, 32.06], [0.71, 7.09, 31.64], [-1.6, 6.27, 31.46], [-1.66, 8.76, 31.49], [-3.02, 9.55, 30.66], [-4.29, 8.28, 30.6], [1.89, 3.81, 30.65], [2.13, 5.96, 30.1], [-0.17, 5.33, 29.39]], "relaxed_positions_A": [[-2.31, 10.26, 7.65], [-4.62, 11.63, 6.83], [-4.61, 6.47, 9.33], [-2.3, 8.11, 9.42], [-2.31, 9.79, 11.7], [-4.62, 11.42, 11.7], [-4.62, 6.53, 14.01], [-2.31, 8.16, 14.01], [-2.31, 9.79, 16.31], [-4.62, 11.42, 16.31], [-4.62, 6.53, 18.62], [-2.31, 8.16, 18.62], [-2.31, 9.79, 20.93], [-4.62, 11.42, 20.93], [-4.62, 6.53, 23.24], [-2.31, 8.16, 23.24], [-2.29, 9.82, 25.52], [-4.64, 11.42, 25.61], [-4.46, 6.46, 27.97], [-2.37, 8.43, 27.94], [2.3, 3.73, 7.65], [0.0, 5.1, 6.83], [-4.61, 13.0, 9.33], [-6.92, 8.11, 9.42], [2.31, 3.26, 11.7], [0.0, 4.9, 11.7], [0.0, 0.0, 14.01], [-6.92, 8.16, 14.01], [-6.92, 9.79, 16.31], [0.0, 4.9, 16.31], [0.0, 0.0, 18.62], [-6.92, 8.16, 18.62], [2.31, 3.26, 20.93], [0.0, 4.9, 20.93], [0.0, 0.0, 23.24], [-6.92, 8.16, 23.24], [-6.89, 9.67, 25.61], [0.01, 4.81, 25.48], [-8.98, 6.69, 27.83], [-6.73, 8.3, 28.0], [-2.31, 3.73, 7.65], [-4.62, 5.1, 6.83], [0.01, 6.47, 9.33], [2.31, 8.11, 9.42], [-2.31, 3.26, 11.7], [-4.62, 4.9, 11.7], [0.0, 6.53, 14.01], [-2.31, 1.63, 14.01], [-2.31, 3.26, 16.31], [-4.62, 4.9, 16.31], [0.0, 6.53, 18.62], [2.31, 8.16, 18.62], [-2.31, 3.26, 20.93], [-4.62, 4.9, 20.93], [0.0, 6.53, 23.24], [-2.31, 1.63, 23.24], [-2.42, 3.41, 25.41], [-4.68, 5.01, 25.55], [-0.37, 6.52, 27.67], [2.2, 8.02, 27.58], [-5.66, 6.67, 50.79], [-7.86, 5.84, 50.52], [-7.94, 8.25, 50.06], [-1.61, 3.91, 50.33], [-2.99, 2.2, 49.9], [-4.22, 3.2, 49.16], [-4.39, 5.79, 49.02], [-6.61, 4.92, 48.74], [-2.02, 1.64, 48.51], [0.35, 2.4, 48.22], [-8.88, 6.46, 47.67], [-7.52, 5.38, 47.16], [-5.89, 6.88, 47.12], [-3.43, 5.11, 46.86], [-3.45, 2.67, 46.49], [-1.02, 3.4, 46.18], [-7.12, 5.28, 45.37], [-4.73, 6.02, 45.05], [-4.73, 3.58, 44.64], [-2.28, 1.85, 44.37], [-0.74, 3.19, 44.34], [0.62, 2.18, 43.8], [-8.4, 6.17, 43.41], [-6.17, 7.06, 43.25], [-1.56, 3.79, 42.75], [-3.79, 2.91, 42.58], [-4.0, 5.44, 42.19], [-5.38, 6.42, 41.65], [-6.89, 5.13, 41.61], [-0.12, 0.31, 41.35], [-0.11, 2.75, 40.94], [-2.5, 2.02, 40.63], [-5.63, 6.68, 39.82], [-8.04, 5.92, 39.5], [1.2, 1.85, 39.09], [-1.24, 3.6, 38.83], [-2.85, 2.14, 38.79], [-4.16, 3.22, 38.25], [-4.35, 5.77, 37.87], [-6.58, 4.9, 37.71], [-1.96, 1.63, 37.2], [0.26, 2.51, 37.03], [-8.77, 6.49, 36.66], [-7.45, 5.42, 36.12], [-5.86, 6.85, 36.08], [-3.41, 5.11, 35.81], [-3.42, 2.66, 35.4], [-1.02, 3.41, 35.08], [-7.14, 5.3, 34.26], [-4.72, 6.01, 33.97], [-4.72, 3.57, 33.61], [-2.29, 1.9, 33.28], [-0.8, 3.11, 33.25], [0.58, 2.13, 32.64], [-8.4, 6.17, 32.18], [-6.23, 7.05, 32.03], [-1.54, 3.82, 31.66], [-3.82, 2.94, 31.51], [-3.97, 5.41, 31.47], [-5.34, 6.18, 30.62], [-6.59, 4.87, 30.42], [-0.16, 0.15, 30.04], [-0.09, 2.96, 29.94], [-2.47, 2.16, 29.5], [-3.36, 9.94, 50.79], [-5.55, 9.1, 50.52], [-5.63, 11.52, 50.06], [0.7, 7.18, 50.33], [-0.68, 5.47, 49.9], [-1.92, 6.47, 49.16], [-2.09, 9.05, 49.02], [-4.3, 8.18, 48.74], [0.29, 4.9, 48.51], [2.66, 5.66, 48.22], [-6.57, 9.72, 47.67], [-5.21, 8.64, 47.16], [-3.59, 10.15, 47.12], [-1.13, 8.37, 46.86], [-1.14, 5.93, 46.49], [1.28, 6.67, 46.18], [-4.81, 8.54, 45.37], [-2.42, 9.29, 45.05], [-2.42, 6.84, 44.64], [0.03, 5.11, 44.37], [1.57, 6.45, 44.34], [2.93, 5.44, 43.8], [-6.09, 9.44, 43.41], [-3.86, 10.32, 43.25], [0.75, 7.05, 42.75], [-1.48, 6.17, 42.58], [-1.69, 8.7, 42.19], [-3.07, 9.68, 41.65], [-4.58, 8.39, 41.61], [2.19, 3.58, 41.35], [2.2, 6.02, 40.94], [-0.2, 5.28, 40.63], [-3.32, 9.94, 39.82], [-5.73, 9.19, 39.5], [3.51, 5.11, 39.09], [1.07, 6.86, 38.83], [-0.55, 5.4, 38.79], [-1.86, 6.48, 38.25], [-2.04, 9.03, 37.87], [-4.27, 8.16, 37.71], [0.34, 4.9, 37.2], [2.57, 5.77, 37.03], [-6.47, 9.75, 36.66], [-5.14, 8.69, 36.12], [-3.55, 10.12, 36.08], [-1.1, 8.37, 35.81], [-1.11, 5.92, 35.4], [1.29, 6.67, 35.08], [-4.81, 8.54, 34.27], [-2.39, 9.29, 33.98], [-2.4, 6.82, 33.59], [0.07, 5.11, 33.3], [1.5, 6.37, 33.27], [2.98, 5.54, 32.67], [-6.04, 9.39, 32.26], [-3.86, 10.36, 32.06], [0.73, 7.06, 31.68], [-1.56, 6.22, 31.49], [-1.63, 8.72, 31.5], [-2.97, 9.51, 30.65], [-4.26, 8.23, 30.61], [1.93, 3.8, 30.61], [2.15, 5.97, 30.12], [-0.17, 5.34, 29.44]], "largest_force_eV_per_A": 0.016}, "notes_on_the_results": {"warnings": ["r²SCAN inverts InSb's bands, at least with spin–orbit coupling, so its shifts are those of its p and s levels at Γ, which were told apart once beforehand. Its edges are less sure for that.", "In the slab of La₂TiO₅, the elements' potentials have shifted from the bulk's by amounts that differ by 0.29 eV, and their mean places its edges."]}, "run_times": ["structure search with the learned potential PET-MAD and D3 (188 atoms): 910 s on 16 vCPUs (AMD EPYC).", "r²SCAN+rVV10 potentials and edges of a bulk crystal in our DFT code, 2 runs (2 to 32 atoms): 5 to 9 s each on 16 vCPUs (AMD EPYC).", "HSE06 band edges of a bulk crystal in our DFT code (2 atoms): 6 s on 16 vCPUs (AMD EPYC).", "HSE06 band edges of a bulk crystal in our DFT code (32 atoms): 17 s on 60 vCPUs (AMD EPYC).", "r²SCAN+rVV10 relaxation of a slab in our DFT code, 9 runs (60 to 188 atoms): 132 to 3,697 s each on 16 vCPUs (AMD EPYC, Intel Xeon).", "r²SCAN+rVV10 single point of a slab in our DFT code, 7 runs (60 to 188 atoms): 98 to 666 s each on 16 vCPUs (Intel Xeon)."]}